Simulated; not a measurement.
{"reaction": "Ta(CH3)3Cl2 + CH3CH2OH → Ta(CH3CH2O)(CH3)2Cl2 + CH4", "what": "Protolysis in the gas: the CH3CH2O of CH3CH2OH takes the place of CH3 on Ta, and that leaves with its H.", "about": "One reaction of two uncharged molecules in the gas. The first is a precursor for atomic layer or chemical vapour deposition, a fragment of one or the product of its earlier exchanges, and the other a co-reactant, etchant, by-product or radical that it may meet. Such reactions run where doses overlap, and are only analogues of those on a surface. The reaction was listed by rule, so the same pair may react faster in another way, and its molecules may never have been made. Each is taken as a monomer, though some, such as BH3 and many of Al's, dimerise. Formulas show which atoms are joined, and no multiple bonds.", "method": {"program": "PySCF 2.15.1, in Gaussian basis sets with density fitting. Elements beyond Kr have scalar-relativistic core potentials, and lighter ones no relativity.", "search": "The learned potential OrbMol-v2 searched each molecule's shapes, conformers and spins. It sought the path from random guesses with the bonds half made, and by drawing the free molecules together, and followed each saddle down on both sides. Isomers of one complex are taken to interconvert freely.", "structures": "The lowest few forms of each molecule and the lowest path's saddles were relaxed in ωB97X-D3(BJ), in def2-TZVP with def2-SVP on C and H. So were that path's intermediates, and the reactants' complex and the deepest one where the potential binds them by over 34 kJ/mol, in one whole spin. That functional also gave the harmonic vibrations (by finite differences), the dipoles, the Mayer bond orders and the Hirshfeld charges, whose free atoms are spherical, spin-restricted Hartree–Fock ones.", "energies": "Single points on those structures in def2-TZVPD, with no counterpoise correction. ωB97M-V is the main method, and each molecule has the spin that is lowest in it. Open shells are unrestricted, and so is a singlet saddle, pair's complex or molecule with a partly filled d shell, where ωB97X-D3(BJ) finds that lower. Those states were tested for stability only in that functional, from which the others start. The d⁰ molecules of Cr, Ru and Os were tested too, unless a doubt says otherwise, but are taken as open shells only where all four functionals prefer that by 8 kJ/mol or more, since exact exchange favours it. Other singlet molecules are restricted and untested. r²SCAN has no exact exchange, and usually puts barriers too low. Spin–orbit coupling is left out, but for the levels of free O, OH and halogen atoms, which are from separate first-order PBE0 runs in our DFT code.", "CCSD(T)": "On restricted Hartree–Fock orbitals with a frozen core, in def2-TZVPP, plus MP2's change on going to def2-QZVPP. It isn't extrapolated to a complete basis. Transition metals' outer s and p shells, and the d shells of Ga to Br and In to I, are correlated in these valence bases with no counterpoise correction, which overbinds their saddles and complexes (by up to 26 kJ/mol, or 39%, in a few tests in MP2).", "thermal_terms": "Ideal gases at 1 bar, of rigid rotors with unscaled harmonic vibrations, each in one conformer. The entropy of modes under about 100 cm⁻¹ is damped by Grimme's formula. All the methods share these terms.", "rates": "Transition-state theory from the free reactants over each saddle, with Eckart's tunnelling. That is in series with their meeting, as hard spheres 5 Å across, and with the products' parting, by detailed balance with such a meeting (or for a single product, with its falling apart at kT/h). They're forward rates, in the limit of high pressure, with any complex in a steady state. An error of 10 kJ/mol changes one eightfold at 300 °C. The shared entropies' error can be tenfold too, and isn't in the spread."}, "known_errors": ["Against measurements on small molecules, ωB97M-V missed three of our five marks. Its reaction enthalpies are off by 7 kJ/mol on average (8%) in 27 cases with no transition metal, which passed, and by 20 (24%) in 14 with one, which missed. Its 16 rates of abstraction are off threefold on average, which passed. Its 12 other rates are off twentyfold, and their changes between like cases by 106%, which missed. The worst are its only two of transition metals: Ti(NMe2)4 with NH3 is ten million times too slow, for no known reason, and Fe(CO)4 with H2, which changes spin, 20,000 times too fast. Its 20 activation energies are off by 7 kJ/mol (42%), which missed. In that order CCSD(T), which lacks that Ti case, is off by 6%, 16%, elevenfold, eightfold and 21%. Four more cases have no calculated rate. Nearly all the rates are of silanes and germanes, and none is of Mo, W, Ru, Rh or Ir, nor of an exchange between centres, a silylation, an addition to an oxo or a transfer of O.", "In 47 random cases with a rate, most of them small, a separate search from other random starts gave one over ten times higher in 1 (2%), by 300,000 times, and over ten times lower in 2.", "DFT refines only the potential's lowest saddle for a stage, unless that fails. "], "molecules": {"Ta(CH3)3Cl2": {"spin": "singlet", "reacting_bonds": ["Ta–C 2.14 Å, order 1.10"], "charges_e": ["Ta +0.68"], "dipole_D": 0.05, "symmetry_number": 6}, "CH3CH2OH": {"spin": "singlet", "reacting_bonds": ["H–O 0.96 Å, order 0.98"], "dipole_D": 1.66, "symmetry_number": 1}, "Ta(CH3CH2O)(CH3)2Cl2": {"spin": "singlet", "reacting_bonds": ["Ta–O 1.85 Å, order 1.22"], "charges_e": ["Ta +0.68"], "dipole_D": 5.06, "symmetry_number": 1}, "CH4": {"spin": "singlet", "reacting_bonds": ["H–C 1.10 Å, order 1.00"], "dipole_D": 0.0, "symmetry_number": 12}}, "reaction_enthalpy_at_298_K_kJ_mol": {"ωB97M-V": -176.5, "PW6B95-D3(BJ)": -181.3, "PBE0-D3(BJ)": -173.6, "r²SCAN-D4": -183.2, "CCSD(T)": -184.2, "range": "10.6 kJ/mol, 6% of their mean size", "signs": "agree"}, "of_which_zero_point_kJ_mol": 2.2, "reaction_entropy_at_298_K_J_mol_K": -23.3, "ωB97M-V_reaction_free_energy_at_1_bar_kJ_mol": {"100 °C": -167.6, "200 °C": -164.8, "300 °C": -161.8, "400 °C": -158.7}, "paths": [{"whole_spin": "singlet", "tries": 176, "path": "The lowest found. A lower one may exist.", "stages": [{"saddle_between": "the reactants' complex and the products' complex, by descents on the potential, whose saddle is like this one", "imaginary_mode_cm-1": "1262i", "enthalpy_over_the_free_reactants_at_298_K_kJ_mol": {"ωB97M-V": 24.6, "PW6B95-D3(BJ)": 26.7, "PBE0-D3(BJ)": 23.5, "r²SCAN-D4": 17.8, "range": "8.9 kJ/mol, 38% of their mean size", "signs": "agree"}, "of_which_zero_point_kJ_mol": 1.8, "entropy_at_298_K_J_mol_K": -194.1, "parting": ["Ta–C 2.38 Å, order 0.70", "H–O 1.13 Å, order 0.51"], "forming": ["Ta–O 2.08 Å, order 0.61", "H–C 1.50 Å, order 0.33"], "other_bonds_between_the_two": ["Ta–H 2.10 Å, order 0.14"], "charge_on_the_first_reactants_atoms_e": -0.11, "structure_Å": "Ta 0.00 0.00 0.00; C -1.58 0.70 -1.64; H -2.18 -0.12 -1.21; H -1.45 0.45 -2.70; H -2.21 1.60 -1.54; C -1.48 1.16 1.09; H -1.52 2.20 0.75; H -1.10 1.15 2.13; H -2.50 0.75 1.10; C 0.20 -1.42 -1.61; H 0.96 -2.13 -1.23; H -0.69 -1.99 -1.91; H 0.62 -0.92 -2.50; Cl 2.05 0.20 1.09; Cl -0.72 -1.78 1.30; C 0.94 3.78 0.11; H 1.58 4.67 0.19; H 0.89 3.30 1.10; H -0.07 4.11 -0.18; C 1.52 2.82 -0.92; H 2.53 2.49 -0.62; H 1.59 3.29 -1.91; O 0.73 1.64 -1.05; H -0.32 1.49 -1.45"}], "lowest_complexes_found": [{"what": "the reactants' complex", "enthalpy_over_the_free_reactants_at_298_K_kJ_mol": {"ωB97M-V": -37.8, "PW6B95-D3(BJ)": -31.3, "PBE0-D3(BJ)": -27.9, "r²SCAN-D4": -31.4, "range": "9.9 kJ/mol, 31% of their mean size", "signs": "agree"}, "entropy_at_298_K_J_mol_K": -164.8, "parting": ["Ta–C 2.18 Å, order 1.03", "H–O 0.97 Å, order 0.94"], "forming": ["Ta–O 2.46 Å, order 0.24", "H–C 2.30 Å, order 0.00"], "charge_on_the_first_reactants_atoms_e": -0.19}]}], "rates": {"°C": [100, 200, 300, 400], "log10_rate_constant_cm3_per_molecule_and_s": {"ωB97M-V": [-19.5, -18.7, -18.2, -17.7], "PW6B95-D3(BJ)": [-19.8, -19.0, -18.4, -17.9], "PBE0-D3(BJ)": [-19.4, -18.6, -18.1, -17.6], "r²SCAN-D4": [-18.6, -18.0, -17.5, -17.2], "range": [1.2, 1.0, 0.9, 0.7]}, "ωB97M-V_log10_chance_per_collision": [-10.1, -9.3, -8.8, -8.4], "ωB97M-V_limited_at_300_°C_by": "a saddle", "ωB97M-V_tunnelling_factor_at_the_highest_saddle": [2.8, 1.9, 1.5, 1.4]}, "run_times": ["search over shapes, conformers and spins, with the learned potential OrbMol-v2, 4 runs (5 to 19 atoms): 9 to 79 s each on 4 vCPUs (AMD EPYC, Intel Xeon).", "ωB97X-D3(BJ) relaxations and vibrations, and single points in four functionals, in PySCF, 2 runs (15 to 19 atoms): 556 to 1,667 s each on 8 vCPUs (AMD EPYC).", "ωB97X-D3(BJ) relaxations and vibrations, and single points in four functionals, in PySCF, 2 runs (5 to 9 atoms): 15 to 112 s each on 4 vCPUs (AMD EPYC, Intel Xeon).", "search for a reaction's path, with the learned potential OrbMol-v2, 2 runs (24 atoms): 578 to 623 s each on 16 vCPUs (Intel Xeon).", "ωB97X-D3(BJ) saddle search and vibrations, and single points in four functionals, in PySCF (24 atoms): 2,159 s on 8 vCPUs (Intel Xeon).", "ωB97X-D3(BJ) relaxation of a complex, its vibrations, and single points in four functionals, in PySCF (24 atoms): 3,382 s on 8 vCPUs (AMD EPYC).", "CCSD(T) in a triple-zeta basis, and MP2 in that and a quadruple-zeta one, in PySCF (15 atoms): 2,307 s on 16 vCPUs (AMD EPYC).", "CCSD(T) in a triple-zeta basis, and MP2 in that and a quadruple-zeta one, in PySCF, 2 runs (5 to 9 atoms): 7 to 73 s each on 4 vCPUs (AMD EPYC, Intel Xeon).", "CCSD(T) in a triple-zeta basis, and MP2 in that and a quadruple-zeta one, in PySCF (19 atoms): 5,524 s on 32 vCPUs (AMD EPYC)."]}